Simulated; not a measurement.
{"formula": "Na2EuMgSb2", "space_group": "Pmc2_1", "property": "effective masses", "method": {"name": "r²SCAN+rVV10 without spin–orbit coupling or phonons, as the bare bands' conductivity masses, averaged over each edge's carriers at 300 K", "program": "The DFT code and BoltzTraP2 26.3.1", "known_error": "We have no test on magnets or on bands as narrow as its holes', whose masses depend strongly on the functional, and whose real carriers often hop as small polarons."}, "notes": ["A carrier's mass is the harmonic mean over directions.", "The distance to the next band is the least at one k-point, among the states within 0.1 eV of the edge.", "A density-of-states mass is that of one band with both spins which would hold as many carriers.", "The moments are held in their order, which a real crystal may have lost at 300 K. Another order, even of nearly the same energy, can halve or double a heavy mass.", "r²SCAN+rVV10 puts europium's filled 4f states too high, so the holes here may be theirs where a real crystal's aren't.", "Coordinates of k are in the reciprocal axes of the conventional cell.", "The remaining notes are on the crystal's structure and ground state.", "r²SCAN can make the volume of a compound of divalent Eu 5% too small.", "r²SCAN puts europium's filled 4f states too high, so the real gap may be much wider than r²SCAN's.", "The ground state's two gaps alone don't show whether spin–orbit coupling has inverted the bands.", "r²SCAN+rVV10 can choose the wrong magnetic order, or give one to a crystal that really has none."], "caution": "Some of these results are doubtful; see the notes after them.", "structure": {"cell": {"a": 4.769, "b": 9.04, "c": 7.904}, "sites": [["Na", "2a", 0, 0.1628, 0], ["Na", "2b", 0.5, 0.0823, 0.3214], ["Eu", "2a", 0, 0.4453, 0.3578], ["Mg", "2b", 0.5, 0.3126, 0.7016], ["Sb", "2a", 0, 0.1634, 0.6074], ["Sb", "2b", 0.5, 0.3779, 0.0727]], "relaxed_in": "r²SCAN+rVV10", "starting_structure": "a guess, made by putting other elements into another crystal's structure, and relaxing or resizing it with learned potentials"}, "values": {"electron_mass_mₑ": 0.47, "electron_masses_by_direction_mₑ": {"along a": 0.27, "along c": 0.4, "along b": 5.6}, "electron_density_of_states_mass_mₑ": 0.6, "effective_density_of_conduction_states_at_300_K_per_cm3": 1.2e+19, "conduction_bottom_at": "zone-boundary point k = (0, 0.5, 0)", "distance_to_the_next_conduction_band_of_its_spin_eV": 0.28, "distance_to_the_conduction_bottom_of_the_other_spin_eV": 0.2, "hole_mass_mₑ": 3.3, "hole_masses_by_direction_mₑ": {"along c": 1.9, "along a": 3.0, "along b": 28}, "hole_density_of_states_mass_mₑ": 2.5, "effective_density_of_valence_states_at_300_K_per_cm3": 1e+20, "valence_top_at": "near k = (0.08, 0.02, 0)", "distance_to_the_next_valence_band_of_its_spin_eV": 0.03, "distance_to_the_valence_top_of_the_other_spin_eV": 0.93}, "ground_state": {"method": "r²SCAN+rVV10", "program": "dft", "energy_above_hull_meV_per_atom": 0, "magnetic_order": "ferromagnetic", "kind_of_order_is_decided_in_this_method": false}, "notes_on_the_results": {"notes": ["Spin–orbit coupling, which is left out, takes much of r²SCAN+rVV10's gap, so the real masses may be far from these, and even several times lighter.", "HSE06 puts the conduction bottom at Γ, so the electrons' masses may differ from these.", "The gap of these bands, 0.16 eV, is well under HSE06's, 0.98, so a light band's mass is probably too light.", "The remaining notes are on the crystal's structure and ground state.", "The magnetic order is undecided, since the lowest states are too close to rank with confidence."]}, "run_times": {"this_property": ["r²SCAN+rVV10 single point with band energies, 7 runs (12 atoms, 128 k-points, spin-polarised): from 25 s (bands at 2 k-points) to 94 s (bands at 252 k-points) on 16 vCPUs, summing to 6.5 min.", "BoltzTraP2, band interpolation and Boltzmann transport (12 atoms, 17 bands, 682 irreducible k-points): 25 s on 4 vCPUs (AMD EPYC).", "Together these used 1.7 vCPU-hours."]}}